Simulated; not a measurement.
{"series": "Wet etching by HO₂⁻, keeping its O–O bond, with 3 further water molecules: Si–N(SiH₃)₂, with NH₂ or F on the centre", "what_changes": "the number of F groups on the centre", "about": "These values are gathered from the members' own records, and the series may have further members that aren't given here. A pair of members is compared in the methods that have both. The methods disagree on it if two put it in opposite orders, each by more than any stated margin, and it's otherwise too close to tell if one is within that margin. Signs are counted likewise. A percentage is null where the mean size is within the margin. Agreement between methods doesn't show that they're right.", "quantities": [{"quantity": "the free-energy barrier at 25 °C, in kJ/mol, as the largest rise from the separate reactants, their complex or an intermediate", "methods_and_checks": ["Each cluster is a free molecule, whose name gives the bond that breaks after a dash, or as atoms 1 and 2 of its SMILES, and one step's rate isn't a film's etch rate. The functionals' values are def2-TZVPD single points by PySCF 2.15.1, in SMD water unless another continuum is named, on B3LYP-D4's structures, which a learned potential proposed, and with B3LYP-D4's vibrations. Any CCSD(T) is Psi4 1.11's DLPNO, with MP2's correction to the basis limit and ωB97M-V's solvation. The separate reactants are the cluster alone, and the etchant with its waters, each at 1 mol/L but for water, which is pure. Every method's barrier is along the path whose top is the lowest found by ωB97M-V, though it may start from a minimum beside that path, and every method's highest free energy is on that same path, which needn't be the lowest by the other methods. These calculations missed their check against measurements. ωB97M-V's barriers are 13 kJ/mol (17%) off on average for molecules in water, and order 49 of 53 clearly different pairs rightly, but its differences are about as far off as the measured ones are large. Against films' etch rates it's 27 kJ/mol (30%) off for Si, Ge and their compounds, and 44 (54%) too low for metals' oxides. It orders only 24 of 35 clear pairs of films rightly, and wrongly makes nitride faster than silica in dilute HF, and Ge slower than Si in H₂O₂."]}, {"quantity": "the path's highest free energy above the separate reactants at 25 °C, in kJ/mol", "methods_and_checks": ["Each cluster is a free molecule, whose name gives the bond that breaks after a dash, or as atoms 1 and 2 of its SMILES, and one step's rate isn't a film's etch rate. The functionals' values are def2-TZVPD single points by PySCF 2.15.1, in SMD water unless another continuum is named, on B3LYP-D4's structures, which a learned potential proposed, and with B3LYP-D4's vibrations. Any CCSD(T) is Psi4 1.11's DLPNO, with MP2's correction to the basis limit and ωB97M-V's solvation. The separate reactants are the cluster alone, and the etchant with its waters, each at 1 mol/L but for water, which is pure. Every method's barrier is along the path whose top is the lowest found by ωB97M-V, though it may start from a minimum beside that path, and every method's highest free energy is on that same path, which needn't be the lowest by the other methods. These calculations missed their check against measurements. ωB97M-V's barriers are 13 kJ/mol (17%) off on average for molecules in water, and order 49 of 53 clearly different pairs rightly, but its differences are about as far off as the measured ones are large. Against films' etch rates it's 27 kJ/mol (30%) off for Si, Ge and their compounds, and 44 (54%) too low for metals' oxides. It orders only 24 of 35 clear pairs of films rightly, and wrongly makes nitride faster than silica in dilute HF, and Ge slower than Si in H₂O₂."], "members": [{"member": "Si(NH₂)₃–N(SiH₃)₂", "ωB97M-V": 86.1, "PBE0-D3(BJ)": 79.5, "r²SCAN-D4": 71.1, "LC-ωPBE-D3(BJ)": 93.6, "ωB97M-V in C-PCM": 88.5}, {"member": "Si(NH₂)₂F–N(SiH₃)₂", "ωB97M-V": 54.3, "PBE0-D3(BJ)": 56.8, "r²SCAN-D4": 46.3, "LC-ωPBE-D3(BJ)": 60.0, "ωB97M-V in C-PCM": 61.8}, {"member": "Si(NH₂)F₂–N(SiH₃)₂", "ωB97M-V": 39.3, "PBE0-D3(BJ)": 38.6, "r²SCAN-D4": 35.8, "LC-ωPBE-D3(BJ)": 43.7, "ωB97M-V in C-PCM": 40.6}, {"member": "SiF₃–N(SiH₃)₂", "ωB97M-V": 34.2, "PBE0-D3(BJ)": 39.1, "r²SCAN-D4": 33.6, "LC-ωPBE-D3(BJ)": 39.5, "ωB97M-V in C-PCM": 38.2}], "agreement": {"margin": 4.0, "all methods": {"on_each_member's_sign": {"agree": 4, "disagree": 0}, "on_each_pair's_order": {"agree": 5, "disagree": 0, "too_close_to_tell": 1}}, "PBE0-D3(BJ) against ωB97M-V": {"on_each_member's_sign": {"agree": 4, "disagree": 0}, "on_each_pair's_order": {"agree": 5, "disagree": 0, "too_close_to_tell": 1}, "mean_difference": 0.025, "mean_absolute_difference_as_percent_of_the_mean_size": 6.9, "mean_absolute_difference_in_changes_between_members_as_percent_of_their_mean_size": 22.1}, "r²SCAN-D4 against ωB97M-V": {"on_each_member's_sign": {"agree": 4, "disagree": 0}, "on_each_pair's_order": {"agree": 5, "disagree": 0, "too_close_to_tell": 1}, "mean_difference": -6.78, "mean_absolute_difference_as_percent_of_the_mean_size": 12.7, "mean_absolute_difference_in_changes_between_members_as_percent_of_their_mean_size": 27.9}, "LC-ωPBE-D3(BJ) against ωB97M-V": {"on_each_member's_sign": {"agree": 4, "disagree": 0}, "on_each_pair's_order": {"agree": 6, "disagree": 0}, "mean_difference": 5.73, "mean_absolute_difference_as_percent_of_the_mean_size": 10.7, "mean_absolute_difference_in_changes_between_members_as_percent_of_their_mean_size": 5.7}, "ωB97M-V in C-PCM against ωB97M-V": {"on_each_member's_sign": {"agree": 4, "disagree": 0}, "on_each_pair's_order": {"agree": 5, "disagree": 0, "too_close_to_tell": 1}, "mean_difference": 3.8, "mean_absolute_difference_as_percent_of_the_mean_size": 7.1, "mean_absolute_difference_in_changes_between_members_as_percent_of_their_mean_size": 11.8}}}]}